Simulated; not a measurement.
{"formula": "LuTa6Cl18", "space_group": "R-3", "property": "Bader charges", "method": {"name": "r²SCAN+rVV10, with Bader's analysis of the density", "program": "our DFT code", "known_error": "In our tests on over 100 crystals, our DFT code's and VASP's mean charges of an element differed by 0.01 e in the median, and by about 0.3 e at most, in perchlorates, where our DFT code's match a calculation with all the electrons."}, "notes": ["Sites are numbered by element in the order of the structure's list, and are given only where an element's atoms differ by 0.05 e or more.", "A Bader charge is not an oxidation state: in a salt it's usually smaller, and in an alloy it also counts how the atoms share the space.", "Our own script averages the atoms' charges, and gives any maximum of the density on a bond between two like atoms of a non-metal or metalloid to those atoms.", "The values leave out spin–orbit coupling.", "The remaining notes are on the crystal's structure and ground state.", "r²SCAN+rVV10 can choose the wrong magnetic order, or give one to a crystal that really has none."], "caution": "The crystal's structure or ground state is in some doubt; see the notes after the results.", "structure": {"cell": {"a": 9.197, "c": 25.087}, "sites": [["Lu", "3a", 0, 0, 0], ["Ta", "18f", 0.042, 0.1995, 0.5473], ["Cl", "18f", 0.0306, 0.2442, 0.9407], ["Cl", "18f", 0.0489, 0.2344, 0.389], ["Cl", "18f", 0.0524, 0.2462, 0.1674]], "relaxed_in": "r²SCAN+rVV10", "starting_structure": "a guess, made by putting other elements into another crystal's structure, and relaxing or resizing it with learned potentials"}, "values": {"mean_charges_e": {"Lu": 2.15, "Ta": 1.51, "Cl": -0.62}, "charges_of_unlike_sites_e": {"Cl1": -0.7, "Cl2": -0.58, "Cl3": -0.58}, "mean_basin_volumes_Å3": {"Lu": 13.3, "Ta": 13.6, "Cl": 27.0}}, "ground_state": {"method": "r²SCAN+rVV10", "program": "our DFT code", "energy_above_hull_meV_per_atom": 0, "magnetic_order": "ferromagnetic", "kind_of_order_is_decided_in_this_method": false}, "notes_on_the_results": {"notes": ["The basins leave out 5% of the cell, where the density is under 0.001 electrons per bohr³.", "The remaining notes are on the crystal's structure and ground state.", "In r²SCAN+rVV10, a gap as narrow as this crystal's is often half the real one, or less."]}, "run_times": {"this_property": ["Our DFT code, r²SCAN+rVV10 single point with Bader charges (25 atoms, 4×4×4 k-mesh, spin-polarised): 90 s on 16 vCPUs (Intel Xeon)."]}}